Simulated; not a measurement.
{"film": "amorphous Ga–Sn–Zn oxide (Ga:Sn:Zn = 1:2:4)", "defect": "an oxygen vacancy", "series": "Oxygen vacancies in amorphous Ga–Sn–Zn oxide (Ga:Sn:Zn = 1:2:4), from site to site", "method": "Plane-wave PAW DFT in our DFT code, at the one k-point (¼, ¼, ¼) and at the film's own fixed lattice. r²SCAN found the structures, with the middle of a smooth cutoff at 330 eV in the searches and then at 540 eV. HSE06, DD-PBE0 and HISS are single points at those structures, at 510 eV. DD-PBE0 has 1/ε∞ = 0.275 of exact exchange, by the film's calculated ε∞, and HISS is a double range-separated hybrid. An even number of electrons was relaxed without spin, and then tested for a lower magnetic state in r²SCAN, but in the hybrids only at saddles with a narrow gap. \"HSE06, relaxed\" is no single point, but has each structure converged again in HSE06. At each charge DFT relaxed starting structures about the site, and for a full shell that stayed there a learned potential proposed more. The lowest form at the site was taken, which needn't be the lowest in the cell. Where hops were searched, it then settled, step by step, into any lower minimum that it reaches with its electrons kept, either over less than 0.2 eV or, if that minimum is no hop away, by a way no higher than its lowest hop. Values are for the settled form unless they say otherwise. A vacancy lies at that O site of the perfect film which is left over when all O are matched to those by the least movement, so it can move while trapped electrons stay on some of the same metals. An ionised one often settles at another site, and its main level then includes that move. Annealing, which wasn't done, would let an ionised one find lower sites and the glass close up further about it, and so raise its levels. Where no other start held two electrons, some moved metals or an O by 1 to 3 Å to make room for them, and how fast such a form arises is unknown. A hop moves an O or H by over 1.5 Å to another site, or changes what an H is bonded to. It keeps any trapped electrons at every minimum and saddle on its way, and in r²SCAN has a barrier back of at least 0.15 eV. Its barrier is r²SCAN's highest saddle over the start, with no zero-point energy or correction for images. Where it has several, those within 0.1 eV of that one were tested too, and some lower ones, as where its prefactor is large. Its rate adds the waiting time over any of them that lengthens the wait by a quarter or more in some method. An untested one may still be the slowest. A rate is along that one way, and counts no time in any minimum but the start. A hop's end may fall further. A single hop may be undone, so these aren't the activation energies of diffusion. Climbing-image nudged elastic bands (NEBs) ran towards the likeliest neighbouring minima. A saddle was sought at each hump, and any that converged was relaxed down both sides, until saddles, or NEBs with no hump, joined the two ends, or a few rounds had run. The lowest hops found are given, with each sort of end in turn. Rates are from harmonic transition-state theory with quantum modes and no thermal expansion, times Skodje and Truhlar's tunnelling factor for a parabolic barrier. A prefactor is one saddle's rate divided by exp(−barrier/kT), so it includes the zero-point energy, which the barrier leaves out. Every method's rate has r²SCAN's prefactor, in which any other mode within 15 cm⁻¹ of zero counts as 15. The modes are the whole cell's, at the lower cutoff. Structures and charges are r²SCAN's. A metal counts as bonded to O and to H within 2.35 and 2.2 Å for Ga, 2.6 and 2.35 Å for Sn and 2.5 and 2.25 Å for Zn. A bond to O is broken or made if it passes that by 0.15 Å on both sides. Coordinates are in Å from the O, the vacant site, the H or the middle of two H.", "film's_making": "The film is modelled by 6 cubic and periodic cells of 165 atoms, with no surface and no hydrogen of their own. They're fully oxidised (Ga at +3, Sn at +4, Zn at +2), so no cation dopes them, and they have no carriers. A learned potential cooled each from a melt, at 30 K/ps from 1,900 to 700 K, at no pressure. Its cations began mixed at random, and cells so small can't show whether they would separate. r²SCAN relaxed the cells to zero pressure, though a cube keeps a shear stress, mostly of 1 to 2 GPa, and aged them: it put a vacancy (neutral, and +2) or a proton at each O, or a hydride beside each metal atom, relaxed, undid that and relaxed again, and kept forms that were over 0.04 eV lower with no O–O or metal–metal bond. A wider search can still find lower ones. A sputtered or ALD film isn't made so, and its structure may differ.", "known_errors": "A random sample of defects was repeated, across some tens of amorphous oxides of In or Sn with various other cations. At the same structures, 55 r²SCAN barriers differed in VASP by 0.04 eV (root mean square; 5% of their mean). Against the RPA at the same structures, 227 barriers differed by 14% of their mean in r²SCAN, 8% in HSE06, 7% in DD-PBE0 and 18% in HISS (root mean squares). On average r²SCAN's were 7% lower, and HISS's 7% higher. The following tests are of the same methods in amorphous In–Ga–Zn oxides, and not in this film. At 34 sites r²SCAN's search was repeated with twice the effort and another seed. Of their 50 lowest barriers, 37 stayed within 0.05 eV. The rest moved by a median of 24%, and three several-fold, mostly as the defect began in another form. At the full cutoff and with opposite finite differences, 12 hops' r²SCAN prefactors moved by 0.08 of a decade (root mean square; 20%), but the harmonic approximation itself wasn't tested. Converged again in cells eight times as large, in r²SCAN at the lower cutoff, 61 barriers moved by 0.10 eV (root mean square; 12% of their mean), and most where the defect rearranges the film widely. Nine more had saddles whose filled level lay over r²SCAN's conduction edge or within 0.3 eV of it, and at least four of those ionised. Even with their electrons kept at the defect, the nine fell by 25% on average (17% in HSE06 at those structures), and two by over 75%. ", "lab_check": "Nothing that this method gives for defects in this film has been checked against measurements. Against six measured amorphous oxides with Sn or Mg, HSE06's gaps were on average 31% too narrow, and HISS's and DD-PBE0's 12 and 15% off (root mean squares). What follows is of the same method in oxides of In, Ga and Zn alone. We found no measured barrier or rate that is known to be this defect's, so these values are unchecked. Models of films' anneals and transistors' drift that were built on like calculations have missed their tests against measurements.", "cell": {"atoms": "Ga10 Sn20 Zn40 O95", "side_Å": 12.71, "film's_density_g/cm³": 5.86}, "site": "cell 3, site 83 (Sn2Zn2), an O that was chosen at random, apart from its cell's others", "charges": [{"charge": "+2", "start": {"vacant_O_site_in_the_perfect_film,_which_isn't_the_chosen_one": {"its_metals_(and_how_many_O_each_has)": "Ga at 1.85 Å (5 O), Zn at 1.93 Å (4 O), Sn at 2.14 Å (6 O), Zn at 2.20 Å (5 O)", "Bader_charge_e": -1.3, "electron's_potential_energy_over_the_mean_at_O_eV": 0.4}}, "search": "24 relaxations at neighbouring places, 109 NEBs and 105 saddles", "hops": [{"hop": "the vacancy moves", "saddles_on_the_way": 1, "at_the_highest": "a rearrangement on the way", "film's_change": {"furthest_move": "O by 1.59 Å", "move_over_0.5_Å": "3 O, 4 Zn and 1 Sn", "bonds_broken": "1 Sn–O and 4 Zn–O", "bonds_made": "2 Sn–O and 6 Zn–O"}, "saddle": {"its_unstable_mode_moves_most": "O", "moving_O's_metals": "Ga at 1.81 Å (4 O), Zn at 2.17 Å (5 O), Zn at 2.25 Å (5 O)", "atoms_within_3.5_Å_of_the_moving_O_xyz": "O 0.00 0.00 0.00; Ga 0.97 0.87 1.26; Zn -0.88 -0.86 -1.79; Zn -0.98 -1.67 1.15; O -0.33 -2.56 -0.61; Sn 1.62 -2.12 -0.80; Sn -0.76 2.37 -1.26; O 1.01 -0.93 -2.44; Zn 2.08 0.72 -1.78; O 2.24 1.77 0.12; O -2.40 -0.10 1.56; O -1.78 0.98 -2.16; O -0.02 1.88 2.43; O 2.33 -0.12 2.04; O 3.09 -0.72 -0.71; O 0.85 2.13 -2.57; O -2.14 2.72 0.26", "imaginary_wavenumber_cm⁻¹": 159}, "end": {"metals_about_the_emptied_site": "GaSnZn"}, "end_over_the_start_eV": {"r²SCAN": 0.63, "HSE06": 0.71, "DD-PBE0": 0.74, "HISS": 0.89, "HSE06, relaxed": 0.7}, "barrier_eV": {"r²SCAN": 0.86, "HSE06": 0.96, "DD-PBE0": 1.0, "HISS": 1.19, "HSE06, relaxed": 0.96}, "barrier's_range_across_methods": {"eV": 0.33, "percent_of_their_mean": 33}, "zero-point_change_eV": -0.08, "rates": {"100 °C": {"prefactor_THz": 450.0, "log10_of_the_rate_per_second": {"r²SCAN": 3.0, "HSE06": 1.6, "DD-PBE0": 1.1, "HISS": -1.4, "HSE06, relaxed": 1.7}, "range_in_decades": 4.4}, "250 °C": {"prefactor_THz": 350.0, "log10_of_the_rate_per_second": {"r²SCAN": 6.2, "HSE06": 5.3, "DD-PBE0": 4.9, "HISS": 3.1, "HSE06, relaxed": 5.3}, "range_in_decades": 3.2}, "400 °C": {"prefactor_THz": 320.0, "log10_of_the_rate_per_second": {"r²SCAN": 8.0, "HSE06": 7.3, "DD-PBE0": 7.0, "HISS": 5.6, "HSE06, relaxed": 7.3}, "range_in_decades": 2.4}}}, {"hop": "the vacancy moves", "saddles_on_the_way": 2, "at_the_highest": "a rearrangement on the way", "film's_change": {"furthest_move": "O by 1.62 Å", "move_over_0.5_Å": "3 O, 2 Ga and 2 Zn", "bonds_broken": "3 Ga–O and 3 Zn–O", "bonds_made": "2 Ga–O and 3 Zn–O"}, "saddle": {"its_unstable_mode_moves_most": "O", "moving_O's_metals": "Zn at 1.86 Å (4 O), Zn at 1.96 Å (5 O), Zn at 2.31 Å (5 O), Zn at 2.38 Å (5 O)", "atoms_within_3.5_Å_of_the_moving_O_xyz": "O 0.00 0.00 0.00; Zn -1.08 -0.61 -1.39; Zn 0.15 0.21 1.95; Zn 2.31 0.09 0.08; Zn -1.45 1.87 0.25; O 1.88 -1.32 -1.74; O 2.13 1.70 -0.97; Ga 0.80 -2.76 -0.72; O 2.12 0.47 2.06; O -0.61 2.20 1.94; O -1.27 -1.29 2.44; O -0.33 -0.64 -3.27; Ga 0.83 2.80 -1.69; O -2.58 1.79 -1.33; O -0.74 -2.92 -1.70; O -2.90 -1.00 -1.65", "imaginary_wavenumber_cm⁻¹": 141}, "end": {"metals_about_the_emptied_site": "GaZn3"}, "end_over_the_start_eV": {"r²SCAN": 0.79, "HSE06": 0.9, "DD-PBE0": 0.92, "HISS": 0.99, "HSE06, relaxed": 0.91}, "barrier_eV": {"r²SCAN": 1.14, "HSE06": 1.28, "DD-PBE0": 1.31, "HISS": 1.47, "HSE06, relaxed": 1.28}, "barrier's_range_across_methods": {"eV": 0.33, "percent_of_their_mean": 25}, "zero-point_change_eV": -0.07, "rates": {"100 °C": {"prefactor_THz": 190.0, "log10_of_the_rate_per_second": {"r²SCAN": -1.1, "HSE06": -3.0, "DD-PBE0": -3.4, "HISS": -5.6, "HSE06, relaxed": -3.1}, "range_in_decades": 4.4}, "250 °C": {"prefactor_THz": 150.0, "log10_of_the_rate_per_second": {"r²SCAN": 3.2, "HSE06": 1.9, "DD-PBE0": 1.6, "HISS": 0.0, "HSE06, relaxed": 1.8}, "range_in_decades": 3.2}, "400 °C": {"prefactor_THz": 140.0, "log10_of_the_rate_per_second": {"r²SCAN": 5.6, "HSE06": 4.6, "DD-PBE0": 4.3, "HISS": 3.1, "HSE06, relaxed": 4.5}, "range_in_decades": 2.5}}}, {"hop": "the vacancy moves", "saddles_on_the_way": 1, "film's_change": {"furthest_move": "O by 2.39 Å", "move_over_0.5_Å": "3 O and 3 Zn", "bonds_broken": "1 Sn–O and 5 Zn–O", "bonds_made": "1 Ga–O and 1 Zn–O"}, "saddle": {"its_unstable_mode_moves_most": "O", "moving_O's_metals": "Ga at 2.01 Å (5 O), Sn at 2.02 Å (5 O), Zn at 2.02 Å (4 O)", "atoms_within_3.5_Å_of_the_moving_O_xyz": "O 0.00 0.00 0.00; Ga 0.81 -1.38 -1.23; Sn 1.38 -0.02 1.47; Zn -1.16 1.42 0.85; O 2.24 -1.32 0.13; O -1.07 -1.60 -1.87; O -0.13 0.98 2.57; Zn -1.25 -2.35 1.41; O 2.51 1.54 0.97; Zn 1.09 1.28 -2.62; O 1.97 -0.36 -2.46; O -2.94 1.19 0.27; O 0.25 -3.19 0.71; O -0.40 3.15 1.41", "imaginary_wavenumber_cm⁻¹": 68}, "end": {"metals_about_the_emptied_site": "SnZn3"}, "end_over_the_start_eV": {"r²SCAN": 1.14, "HSE06": 1.08, "DD-PBE0": 1.05, "HISS": 0.89, "HSE06, relaxed": 1.09}, "barrier_eV": {"r²SCAN": 1.49, "HSE06": 1.56, "DD-PBE0": 1.58, "HISS": 1.67, "HSE06, relaxed": 1.57}, "barrier's_range_across_methods": {"eV": 0.17, "percent_of_their_mean": 11}, "zero-point_change_eV": -0.03, "rates": {"100 °C": {"prefactor_THz": 16.0, "log10_of_the_rate_per_second": {"r²SCAN": -7.0, "HSE06": -7.9, "DD-PBE0": -8.2, "HISS": -9.3, "HSE06, relaxed": -8.0}, "range_in_decades": 2.3}, "250 °C": {"prefactor_THz": 15.0, "log10_of_the_rate_per_second": {"r²SCAN": -1.2, "HSE06": -1.8, "DD-PBE0": -2.1, "HISS": -2.9, "HSE06, relaxed": -1.9}, "range_in_decades": 1.7}, "400 °C": {"prefactor_THz": 14.0, "log10_of_the_rate_per_second": {"r²SCAN": 2.0, "HSE06": 1.5, "DD-PBE0": 1.3, "HISS": 0.7, "HSE06, relaxed": 1.4}, "range_in_decades": 1.3}}}]}, {"charge": "0", "start": {"vacant_O_site_in_the_perfect_film": {"its_metals_(and_how_many_O_each_has)": "Sn at 2.05 Å (6 O), Zn at 2.08 Å (4 O), Zn at 2.08 Å (5 O), Sn at 2.20 Å (6 O)", "Bader_charge_e": -1.31, "electron's_potential_energy_over_the_mean_at_O_eV": -0.18}, "trapped_electrons": {"of_the_highest_filled_level": "Sn with 4 O has 26% (and gains 0.96 e), Zn with 3 O has 10% (and gains 0.18 e)", "closest_of_those_metals": "Sn–Zn at 2.80 Å, against 3.38 in the perfect film"}}, "search": "13 relaxations at neighbouring places, 25 NEBs and 23 saddles", "ionising": "It can give electrons to the conduction band. In r²SCAN the lowest such way found has its top 0.51 eV over the start. That is only an upper bound, and has no rate, since the band lies well over its true edge at this k-point.", "hops": [{"hop": "the vacancy moves", "saddles_on_the_way": 3, "film's_change": {"furthest_move": "O by 2.95 Å", "move_over_0.5_Å": "6 O and 7 Zn", "bonds_broken": "2 Ga–O, 1 Sn–O and 8 Zn–O", "bonds_made": "1 Sn–O and 8 Zn–O"}, "saddle": {"its_unstable_mode_moves_most": "O", "moving_O's_metals": "Sn at 1.94 Å (5 O), Zn at 2.10 Å (4 O), Ga at 2.27 Å (5 O), Sn at 2.59 Å (6 O)", "atoms_within_3.5_Å_of_the_moving_O_xyz": "O 0.00 0.00 0.00; Sn 0.38 0.80 -1.73; Zn 0.23 1.67 1.24; Ga 1.85 -0.78 1.05; O 1.00 0.21 2.38; Sn -2.39 -0.06 1.00; O 1.32 2.30 -0.28; O 1.41 -2.36 0.28; O -1.33 -1.87 1.55; O -1.15 0.01 -2.79; O 3.17 0.12 -0.07; Zn -0.54 -0.96 3.10; O -3.27 -0.77 -0.77", "imaginary_wavenumber_cm⁻¹": 184}, "end": {"trapped_electrons": {"of_the_highest_filled_level": "Sn with 4 O has 32% (and gains 1.05 e)"}, "metals_about_the_emptied_site": "GaSnZn"}, "end_over_the_start_eV": {"r²SCAN": -1.42, "HSE06": -1.43, "DD-PBE0": -1.43, "HISS": -1.55, "HSE06, relaxed": -1.43}, "barrier_eV": {"r²SCAN": 0.5, "HSE06": 0.77, "DD-PBE0": 0.89, "HISS": 1.19, "HSE06, relaxed": 0.74}, "barrier's_range_across_methods": {"eV": 0.69, "percent_of_their_mean": 84}, "zero-point_change_eV": -0.1, "rates": {"100 °C": {"prefactor_THz": 660.0, "log10_of_the_rate_per_second": {"DD-PBE0": 2.7}}, "250 °C": {"prefactor_THz": 460.0, "log10_of_the_rate_per_second": {"DD-PBE0": 6.1}}, "400 °C": {"prefactor_THz": 400.0, "log10_of_the_rate_per_second": {"DD-PBE0": 7.9}}}, "notes": ["At the saddle, in r²SCAN, HSE06, HISS and relaxed HSE06, the highest filled level lies over the conduction edge or within 0.3 eV of it, so in a larger cell the band may take its electrons."]}], "notes": ["The search went on past any minimum in which its electrons stayed on the same two metals, or in the same lone pair of a Sn, Sb or Ge, and counted that as its own site."]}], "note_on_the_runs": "A run of rough relaxations has up to four, with the time of all and the steps of the longest.", "run_times": ["rough r²SCAN relaxations of a search, in our DFT code, 14 runs (164 atoms): 90 to 887 s each on 4 vCPUs (AMD EPYC, AMD EPYC 9755, Intel Xeon).", "rough r²SCAN bands, with their saddles and descents, in our DFT code, 134 runs (164 atoms): 159 to 3,651 s each on 4 vCPUs (AMD EPYC, AMD EPYC 9755, Intel Xeon).", "r²SCAN saddle search and single point, in our DFT code, 4 runs (164 atoms): 275 to 485 s each on 8 vCPUs (AMD EPYC, Intel Xeon).", "single points in HSE06, DD-PBE0, HISS, with the search for lower states, in our DFT code, 8 runs (164 atoms): 37 to 104 s each on one H100.", "HSE06 saddle search and single point, in our DFT code, 4 runs (164 atoms): 28 to 37 s each on one H100.", "r²SCAN relaxation and single point, in our DFT code, 5 runs (164 atoms): 221 to 411 s each on 8 vCPUs (AMD EPYC, AMD EPYC 9755, Intel Xeon).", "HSE06 relaxation and single point, in our DFT code, 4 runs (164 atoms): 21 to 40 s each on one H100.", "the whole cell's rough r²SCAN force constants, by finite differences, in our DFT code, 7 runs (164 atoms): 156 to 202 s each on one H100.", "single points in r²SCAN, HSE06, DD-PBE0, HISS, with the search for lower states, in our DFT code, 2 runs (164 atoms): 43 to 82 s each on one H100."]}